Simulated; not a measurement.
{"material": "P6₃cm YInO₃(10-10) on Fm-3m PbSe(100)", "family": "junctions of semiconductors and insulators", "design": {"substrate": "PbSe", "film": "YInO3", "fit": 1}, "method": "One abrupt interface between two stoichiometric slabs in vacuum, at 0 K, with the film strained to the substrate. Indices are on the axes of each space group's standard setting. Each crystal was relaxed beforehand in r²SCAN+rVV10 in VASP. The learned potential PET-MAD ranked its faces and endings, and with D3 chose the arrangement, and but for magnetic metals and some other magnets set the film's thinning and inner displacements and each slab's far face, which DFT holds as they are. r²SCAN+rVV10 in our DFT code (PAW, 480 eV, dipole correction) relaxed up to 6 Å on each side of the interface, and the same atoms of each slab alone, for up to three pairs of endings. The values are those of the pair with the highest work of separation less the cost of its two cuts, which is the potential's less what the bare slabs gain in DFT. Band edges are those of the unstrained bulk crystals in HSE06, plus any spin–orbit shift, lined up by the atoms' potentials in each slab's middle, and followed to the interface along any field there. The spin–orbit shifts of PbSe are HSE06's own, on that build. They're how far the whole zone's edges move, against the mean potential, when the coupling is turned on. The spin–orbit shifts of YInO₃ are from r²SCAN in VASP. For YInO₃, VASP's first run ended with a residual of over 0.02 in its density, so the shifts are a second's, which left the kinetic energy's density unmixed.", "check_against_measurements": {"summary": "The valence offsets were compared with published measurements on 103 pairs, whatever face was measured, and the conduction offsets on 40, many of them derived from measured gaps. They were 0.91 and 0.93 eV off (root mean square). Half of the valence offsets were within 0.38 eV, but 19 missed by over 1 eV, and the worst by 3.9 eV. Sorted afterwards, those with a face that is said to be made neutral by a partly filled plane, or with a warning of a field, did no better than predicting no change, and those with a gap of over 6 eV were about 1.2 eV off. The work and the dipole are unchecked. About a fifth of the library was added after this comparison: most of its magnets, ordered alloys and semimetals, every crystal of over 24 atoms, and those with Pr, Nd or a noble gas.", "properties": {"valence offset": {"bar": "missed, with a mean error in a change of 0.92 eV, against a bar of 0.35 and 1.76 for predicting no change", "least_change_taken_as_resolved": "0.95 eV"}, "conduction offset": {"bar": "missed, with a mean error in a change of 0.70 eV, against a bar of 0.35 and 1.42 for predicting no change", "least_change_taken_as_resolved": "0.95 eV"}}}, "known_limit": "Our DFT code often warns that a k-mesh, which is shifted off Γ, lacks the crystal's symmetry. For 107 bulk crystals with that warning, the HSE06 gaps were within 0.1 eV of VASP's. Its effect on the slabs is untested.", "warnings": ["Only those faces of YInO₃ that have small cells were tried, so it may have one of lower energy.", "Nothing tests how far the two crystals would react in time, or whether this interface could be grown. Other faces, endings or oxygen contents can give very different values."], "caution": "Some of these results are doubtful; see the notes after them.", "substrate": {"formula": "PbSe", "space_group": "Fm-3m", "lattice_lengths_A": [6.145, 6.145, 6.145], "face": "(100)", "cells_in_the_ending": 1, "outer_planes_before_relaxing": "PbSe, PbSe at 3.1 Å", "on_the_relaxed_bare_face": "each element's outermost atom lies at a depth of 0.0 Å for Se and 0.1 Å for Pb", "hse06_gap_eV": 0.15, "r2scan_rvv10_gap_without_spin_orbit_coupling_eV": 0.57, "spin_orbit_coupling_included": true, "bare_ionisation_energy_eV": 4.52, "bare_electron_affinity_eV": 4.36}, "film": {"formula": "YInO3", "space_group": "P6_3cm", "lattice_lengths_A": [6.275, 6.275, 12.263], "face": "(10-10)", "cells_in_the_ending": 1, "outer_planes_before_relaxing": "Y₂In₂O₄, O₂ at 0.3 Å, Y₂In₂O₄ at 1.9 Å, O₂ at 2.1 Å", "on_the_relaxed_bare_face": "each element's outermost atom lies at a depth of 0.0 Å for O, 0.2 Å for In and 0.3 Å for Y", "note": "The lattice lengths are the unstrained crystal's, and the bare levels the strained film's.", "hse06_gap_eV": 3.57, "r2scan_rvv10_gap_without_spin_orbit_coupling_eV": 2.59, "spin_orbit_coupling_included": true, "bare_ionisation_energy_eV": 6.42, "bare_electron_affinity_eV": 2.85}, "fit": "1 cell of YInO₃(10-10) on 4 of PbSe(100), with [1-210] along [001], in 75.5 Å² and 184 atoms; the film is strained by +0.2% and −2.1% in the plane and +1.1% along its normal", "values": {"valence_offset_eV": -2.71, "conduction_offset_eV": 0.71, "work_of_separation_J_per_m2": 1.23, "shortest_distance_across_A": 2.34, "interface_dipole_eV": -0.81, "alignment": "straddling (type I), with the lower conduction edge in PbSe and the higher valence edge in PbSe"}, "standard_errors": {"work_of_separation_J_per_m2": 0.01, "valence_offset_eV": 0.06, "conduction_offset_eV": 0.06, "interface_dipole_eV": 0.05, "shortest_distance_across_A": 0.07}, "definitions": {"valence_offset_eV": "The film's valence edge less the substrate's.", "conduction_offset_eV": "The film's conduction edge less the substrate's.", "work_of_separation_J_per_m2": "The energy to part the interface into two relaxed slabs, with the film still strained.", "shortest_distance_across_A": "The shortest distance between an atom of the substrate and one of the film.", "interface_dipole_eV": "How far joining raises the film's levels against the substrate's, from where a common vacuum level puts them.", "standard_errors": "Rough allowances for tied endings, a field in a slab, charge in r²SCAN's bands or a semimetal's gap on the k-mesh. They aren't statistical, and leave out the method's own error."}, "search": ["the learned potential PET-MAD, with D3's dispersion, relaxed 30 placings of 3 pairs of endings, and has a work of separation of 1.27 J/m² for this one", "PbSe ends, before relaxing and in one cell of its face, in PbSe, PbSe at 3.1 Å", "YInO₃ ends, before relaxing and in one cell of its face, in Y₂In₂O₄, O₂ at 0.3 Å, Y₂In₂O₄ at 1.9 Å, O₂ at 2.1 Å"], "other_endings": ["in the same DFT with YInO₃ ending in Y₂In₂O₄, O₂ at 0.3 Å, Y₂In₂O₆ at 2.0 Å, which ranks 0.01 J/m² behind: valence offset −2.83 eV, conduction offset +0.59 eV, dipole −0.91 eV and work of separation 1.22 J/m², with a bare ionisation energy of 6.45 eV for YInO₃ and O–Pb nearest across (its joined cell's furthest atom, of Pb, moved 0.60 Å)", "in the same DFT with YInO₃ ending in Y₂In₂O₆, Y₂In₂O₄ at 1.8 Å, O₂ at 2.0 Å, which ranks 0.02 J/m² behind: valence offset −2.80 eV, conduction offset +0.62 eV, dipole −0.89 eV and work of separation 1.22 J/m², with a bare ionisation energy of 6.42 eV for YInO₃ and O–Pb nearest across (its joined cell's furthest atom, of Pb, moved 0.61 Å)", "another pair of endings ties with the first, in this ranking or in the potential's alone, so its values could have come first"], "bonding": "shortest distance across 2.34 Å (O–Pb, the film's atom first); contacts within 1.17 times their covalent radii and 0.7 Å of both atoms' shortest: O–Pb 2.6 per nm² at 2.34 Å, In–Se 2.6 per nm² at 2.66 Å, Y–Se 2.6 per nm² at 2.90 Å", "structure": {"cell_A": [[4.345, 4.345, 0.0], [-8.69, 8.69, 0.0], [0.0, 0.0, 57.6]], "symbols": "Pb Se Pb Se Pb Se Pb Se Pb Se Pb Se Pb Se Pb Se Pb Se Pb Se Pb Se Pb Se Pb Se Pb Se Pb Se Pb Se Pb Se Pb Se Pb Se Pb Se Pb Se Pb Se Pb Se Pb Se Pb Se Pb Se Pb Se Pb Se Pb Se Pb Se Pb Se Pb Se Y Y In In O O O O O O O O Y Y In In O O O O O O In In Y Y O O O O Y Y In In O O O O O O O O Y Y In In O O O O O O Y Y In In O O O O Y Y In In O O O O O O O O Y Y In In O O O O O O Y Y In In O O O O Y Y In In O O O O O O O O Y Y In In O O O O O O Y Y In In O O O O", "substrate_atoms": 64, "positions_from_the_learned_potential_A": [[-2.18, 6.52, 6.69], [-0.0, 8.68, 6.67], [-0.0, 8.69, 9.57], [-2.18, 6.51, 9.58], [-2.17, 6.52, 12.78], [-4.35, 4.35, 12.78], [-4.35, 4.35, 15.85], [-2.17, 6.52, 15.85], [-2.17, 6.52, 18.93], [-4.35, 4.35, 18.93], [-4.35, 4.35, 22.0], [-2.17, 6.52, 22.0], [-2.17, 6.51, 25.07], [-4.32, 4.34, 25.02], [-0.04, 8.7, 28.7], [-2.09, 6.52, 28.04], [-2.18, 10.86, 6.69], [-4.35, 8.68, 6.67], [-4.35, 8.69, 9.57], [-2.18, 10.86, 9.58], [-6.52, 6.52, 12.78], [-4.35, 8.69, 12.78], [-4.35, 8.69, 15.85], [-6.52, 6.52, 15.85], [-6.52, 6.52, 18.93], [-4.35, 8.69, 18.93], [-4.35, 8.69, 22.0], [-6.52, 6.52, 22.0], [-2.25, 10.83, 25.02], [-4.38, 8.64, 25.05], [-4.49, 8.5, 28.11], [-2.25, 10.78, 28.19], [2.17, 2.17, 6.69], [-4.35, 13.03, 6.67], [4.34, 4.34, 9.57], [2.17, 2.17, 9.58], [2.17, 2.17, 12.78], [0.0, 0.0, 12.78], [0.0, 0.0, 15.85], [2.17, 2.17, 15.85], [2.17, 2.17, 18.93], [0.0, 0.0, 18.93], [0.0, 0.0, 22.0], [2.17, 2.17, 22.0], [-6.53, 10.84, 25.07], [-4.34, 13.01, 25.02], [4.32, 4.35, 28.7], [-6.55, 10.76, 28.04], [2.17, 6.52, 6.69], [-0.0, 4.34, 6.67], [-0.0, 4.34, 9.57], [2.17, 6.51, 9.58], [-2.17, 2.17, 12.78], [0.0, 4.35, 12.78], [0.0, 4.35, 15.85], [-2.17, 2.17, 15.85], [-2.17, 2.17, 18.93], [0.0, 4.35, 18.93], [0.0, 4.35, 22.0], [-2.17, 2.17, 22.0], [-2.15, 2.24, 25.02], [0.05, 4.38, 25.05], [0.17, 4.47, 28.12], [-2.12, 2.22, 28.19], [-4.13, 12.71, 50.64], [-4.06, 4.09, 50.64], [0.93, 5.19, 50.76], [-5.23, 7.72, 50.76], [-2.32, 2.64, 50.91], [-2.68, 10.97, 50.91], [2.39, 3.8, 50.93], [-3.84, 6.26, 50.92], [-0.72, 6.38, 50.73], [-6.42, 9.37, 50.73], [-0.02, 1.28, 49.18], [-1.32, 8.67, 49.18], [2.02, 2.27, 49.08], [-2.31, 6.63, 49.08], [-1.39, 2.9, 49.07], [-2.95, 10.04, 49.08], [0.34, 4.07, 49.02], [-4.11, 8.31, 49.02], [-2.86, 4.42, 48.83], [-4.46, 11.51, 48.83], [-6.6, 9.35, 47.36], [-0.7, 6.56, 47.36], [-5.09, 7.92, 47.19], [0.73, 5.05, 47.19], [-0.16, 8.81, 47.16], [4.19, 4.47, 47.16], [-1.99, 10.54, 47.24], [-1.89, 1.95, 47.23], [-3.53, 6.52, 47.03], [2.13, 3.49, 47.04], [-6.34, 10.65, 45.37], [-1.99, 6.31, 45.37], [-1.46, 2.86, 45.37], [-2.91, 10.11, 45.37], [-0.27, 4.61, 45.37], [-4.66, 8.91, 45.37], [0.14, 1.51, 45.37], [-1.53, 8.52, 45.37], [-3.07, 4.2, 45.37], [-4.24, 11.7, 45.37], [2.13, 3.5, 43.7], [-3.52, 6.54, 43.69], [4.2, 4.47, 43.54], [-0.15, 8.81, 43.54], [0.71, 5.04, 43.54], [-5.08, 7.94, 43.54], [-1.92, 1.93, 43.54], [-1.96, 10.58, 43.54], [-0.7, 6.56, 43.38], [-6.61, 9.35, 43.38], [-4.43, 11.52, 41.87], [-2.87, 4.39, 41.87], [-2.32, 6.64, 41.71], [2.03, 2.3, 41.71], [-2.91, 10.11, 41.71], [-1.46, 2.87, 41.71], [-4.14, 8.4, 41.71], [0.25, 4.1, 41.71], [-1.35, 8.71, 41.55], [-0.04, 1.33, 41.55], [-4.17, 12.82, 39.88], [0.18, 8.48, 39.88], [0.71, 5.04, 39.88], [-5.08, 7.93, 39.88], [1.91, 6.78, 39.88], [-2.48, 11.08, 39.88], [2.32, 3.68, 39.88], [-3.71, 6.35, 39.88], [-0.89, 6.37, 39.88], [-6.42, 9.53, 39.88], [-0.04, 1.33, 38.2], [-1.35, 8.71, 38.2], [2.03, 2.3, 38.05], [-2.32, 6.64, 38.05], [-1.46, 2.87, 38.05], [-2.91, 10.11, 38.05], [0.25, 4.1, 38.04], [-4.14, 8.4, 38.05], [-2.87, 4.39, 37.89], [-4.44, 11.52, 37.89], [-6.61, 9.35, 36.38], [-0.7, 6.56, 36.38], [-0.15, 8.81, 36.22], [4.2, 4.47, 36.22], [-5.08, 7.94, 36.22], [0.71, 5.04, 36.21], [-1.96, 10.58, 36.22], [-1.92, 1.93, 36.22], [-3.52, 6.54, 36.06], [2.13, 3.5, 36.06], [-6.34, 10.64, 34.45], [-1.98, 6.31, 34.45], [-1.45, 2.87, 34.38], [-2.9, 10.11, 34.38], [-0.25, 4.62, 34.36], [-4.66, 8.91, 34.36], [0.14, 1.5, 34.37], [-1.53, 8.52, 34.37], [-3.05, 4.21, 34.39], [-4.24, 11.71, 34.39], [2.12, 3.51, 32.77], [-3.55, 6.54, 32.77], [4.2, 4.43, 32.59], [-0.12, 8.8, 32.59], [0.7, 5.06, 32.5], [-5.09, 7.96, 32.5], [-1.95, 1.97, 32.53], [-2.0, 10.62, 32.53], [-0.72, 6.58, 32.4], [-6.61, 9.38, 32.4], [-4.52, 11.48, 30.89], [-2.81, 4.49, 30.89], [-2.35, 6.7, 30.94], [1.96, 2.32, 30.94], [-2.94, 10.12, 30.69], [-1.46, 2.91, 30.69], [-4.1, 8.32, 30.66], [0.34, 4.07, 30.66], [-1.32, 8.7, 30.64], [-0.03, 1.3, 30.65]], "relaxed_positions_A": [[-2.18, 6.52, 6.69], [-0.0, 8.68, 6.67], [-0.0, 8.69, 9.57], [-2.18, 6.51, 9.58], [-2.17, 6.52, 12.78], [-4.35, 4.35, 12.78], [-4.35, 4.35, 15.85], [-2.17, 6.52, 15.85], [-2.17, 6.52, 18.93], [-4.35, 4.35, 18.93], [-4.35, 4.35, 22.0], [-2.17, 6.52, 22.0], [-2.17, 6.52, 25.04], [-4.33, 4.35, 25.06], [-0.09, 8.71, 28.65], [-2.08, 6.51, 28.06], [-2.18, 10.86, 6.69], [-4.35, 8.68, 6.67], [-4.35, 8.69, 9.57], [-2.18, 10.86, 9.58], [-6.52, 6.52, 12.78], [-4.35, 8.69, 12.78], [-4.35, 8.69, 15.85], [-6.52, 6.52, 15.85], [-6.52, 6.52, 18.93], [-4.35, 8.69, 18.93], [-4.35, 8.69, 22.0], [-6.52, 6.52, 22.0], [-2.24, 10.84, 24.99], [-4.37, 8.64, 25.06], [-4.46, 8.53, 28.09], [-2.24, 10.83, 28.22], [2.17, 2.17, 6.69], [-4.35, 13.03, 6.67], [4.34, 4.34, 9.57], [2.17, 2.17, 9.58], [2.17, 2.17, 12.78], [0.0, 0.0, 12.78], [0.0, 0.0, 15.85], [2.17, 2.17, 15.85], [2.17, 2.17, 18.93], [0.0, 0.0, 18.93], [0.0, 0.0, 22.0], [2.17, 2.17, 22.0], [-6.53, 10.85, 25.04], [-4.35, 13.02, 25.06], [4.31, 4.42, 28.65], [-6.53, 10.75, 28.06], [2.17, 6.52, 6.69], [-0.0, 4.34, 6.67], [-0.0, 4.34, 9.57], [2.17, 6.51, 9.58], [-2.17, 2.17, 12.78], [0.0, 4.35, 12.78], [0.0, 4.35, 15.85], [-2.17, 2.17, 15.85], [-2.17, 2.17, 18.93], [0.0, 4.35, 18.93], [0.0, 4.35, 22.0], [-2.17, 2.17, 22.0], [-2.16, 2.23, 24.99], [0.04, 4.37, 25.06], [0.15, 4.44, 28.09], [-2.16, 2.22, 28.22], [-4.12, 12.72, 50.65], [-4.06, 4.09, 50.65], [0.94, 5.19, 50.77], [-5.22, 7.72, 50.77], [-2.32, 2.64, 50.92], [-2.67, 10.97, 50.92], [2.39, 3.8, 50.93], [-3.83, 6.27, 50.93], [-0.71, 6.38, 50.74], [-6.41, 9.37, 50.74], [-0.02, 1.28, 49.19], [-1.32, 8.67, 49.19], [2.03, 2.27, 49.09], [-2.31, 6.63, 49.09], [-1.39, 2.9, 49.08], [-2.94, 10.04, 49.09], [0.34, 4.07, 49.03], [-4.11, 8.31, 49.03], [-2.86, 4.42, 48.83], [-4.45, 11.51, 48.84], [-6.59, 9.35, 47.37], [-0.69, 6.56, 47.37], [-5.09, 7.92, 47.2], [0.74, 5.05, 47.2], [-0.16, 8.81, 47.17], [4.2, 4.47, 47.17], [-1.99, 10.54, 47.25], [-1.89, 1.95, 47.24], [-3.52, 6.52, 47.04], [2.14, 3.49, 47.04], [-6.34, 10.65, 45.38], [-1.99, 6.31, 45.38], [-1.46, 2.86, 45.38], [-2.9, 10.11, 45.38], [-0.26, 4.61, 45.38], [-4.65, 8.91, 45.38], [0.15, 1.51, 45.38], [-1.53, 8.52, 45.38], [-3.06, 4.2, 45.38], [-4.24, 11.71, 45.38], [2.14, 3.5, 43.71], [-3.52, 6.54, 43.7], [4.21, 4.47, 43.55], [-0.15, 8.81, 43.55], [0.72, 5.04, 43.55], [-5.08, 7.94, 43.55], [-1.91, 1.93, 43.55], [-1.96, 10.58, 43.55], [-0.7, 6.56, 43.39], [-6.6, 9.35, 43.39], [-4.43, 11.52, 41.88], [-2.87, 4.39, 41.88], [-2.32, 6.64, 41.72], [2.03, 2.3, 41.72], [-2.9, 10.11, 41.72], [-1.46, 2.87, 41.71], [-4.13, 8.41, 41.72], [0.26, 4.1, 41.72], [-1.35, 8.71, 41.56], [-0.04, 1.33, 41.56], [-4.16, 12.82, 39.89], [0.18, 8.48, 39.89], [0.72, 5.04, 39.89], [-5.08, 7.94, 39.89], [1.91, 6.78, 39.89], [-2.48, 11.08, 39.89], [2.32, 3.68, 39.89], [-3.7, 6.35, 39.89], [-0.89, 6.37, 39.89], [-6.41, 9.53, 39.89], [-0.04, 1.33, 38.21], [-1.35, 8.71, 38.21], [2.03, 2.3, 38.06], [-2.32, 6.64, 38.06], [-1.46, 2.87, 38.06], [-2.9, 10.11, 38.06], [0.26, 4.1, 38.05], [-4.13, 8.41, 38.06], [-2.87, 4.39, 37.9], [-4.43, 11.52, 37.9], [-6.6, 9.35, 36.39], [-0.7, 6.56, 36.39], [-0.15, 8.81, 36.23], [4.21, 4.47, 36.23], [-5.08, 7.94, 36.23], [0.72, 5.04, 36.22], [-1.96, 10.58, 36.23], [-1.91, 1.93, 36.23], [-3.52, 6.54, 36.07], [2.14, 3.5, 36.07], [-6.33, 10.64, 34.45], [-1.98, 6.31, 34.44], [-1.45, 2.87, 34.38], [-2.9, 10.11, 34.38], [-0.25, 4.63, 34.37], [-4.66, 8.91, 34.38], [0.14, 1.5, 34.4], [-1.52, 8.52, 34.4], [-3.05, 4.21, 34.43], [-4.24, 11.71, 34.43], [2.12, 3.52, 32.8], [-3.54, 6.55, 32.8], [4.2, 4.43, 32.59], [-0.11, 8.81, 32.58], [0.7, 5.06, 32.5], [-5.09, 7.96, 32.5], [-1.93, 1.95, 32.54], [-1.98, 10.6, 32.54], [-0.71, 6.6, 32.43], [-6.62, 9.38, 32.43], [-4.52, 11.45, 30.97], [-2.78, 4.5, 30.97], [-2.34, 6.7, 30.95], [1.96, 2.32, 30.95], [-2.94, 10.12, 30.69], [-1.46, 2.91, 30.69], [-4.08, 8.31, 30.68], [0.36, 4.06, 30.68], [-1.31, 8.7, 30.65], [-0.03, 1.28, 30.66]], "largest_force_eV_per_A": 0.045}, "notes_on_the_results": {"warnings": ["Spin–orbit coupling may close or invert PbSe's gap, so its edges may be out by a few tenths of an eV.", "The comparison with measurements had no search of the whole zone, and took every spin–orbit shift from r²SCAN, so it doesn't test how the edges of PbSe are found here."]}, "run_times": ["structure search with the learned potential PET-MAD and D3 (184 atoms): 378 s on 16 vCPUs (Intel Xeon).", "r²SCAN+rVV10 potentials and edges of a bulk crystal in our DFT code, 2 runs (2 to 30 atoms): 4 to 14 s each on 16 vCPUs (AMD EPYC, Intel Xeon).", "HSE06 band edges of a bulk crystal in our DFT code (2 atoms): 6 s on 16 vCPUs (AMD EPYC).", "HSE06 band edges of a bulk crystal in our DFT code (30 atoms): 16 s on 60 vCPUs (AMD EPYC).", "r²SCAN+rVV10 relaxation of a slab in our DFT code, 7 runs (64 to 184 atoms): 67 to 1,497 s each on 16 vCPUs (AMD EPYC, Intel Xeon).", "r²SCAN+rVV10 single point of a slab in our DFT code, 7 runs (64 to 184 atoms): 26 to 586 s each on 16 vCPUs (AMD EPYC, Intel Xeon).", "HSE06 band edges of PbSe, at listed points and over the zone, in our DFT code (2 atoms): 9 s on 16 vCPUs (Intel Xeon).", "HSE06 band edges of PbSe over the zone, without and with spin–orbit coupling, each started from r²SCAN, in our DFT code (2 atoms): 41 s on 16 vCPUs (Intel Xeon).", "HSE06 band edges of YInO₃, at listed points and over the zone, in our DFT code (30 atoms): 38 s on 16 vCPUs (AMD EPYC)."]}